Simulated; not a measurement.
{"property": "how strain changes a point defect's energies", "host": "silicon", "formula": "Si", "defect": "Ga on a site of Si paired with Se on a site of Si", "symbol": "Ga_Si–Se_Si", "method": "Plane-wave PAW DFT, in a supercell of 256 sites with one k-point away from Γ, Gaussian smearing of 0.01 eV and no symmetry, at 0 K and without vibrations, dispersion or spin–orbit coupling. Each charge starts from its own lowest site, structure and spin, which a search of many sites, rebonded shapes and random moves had found in r²SCAN and HSE06, without strain and with an older build. HSE06 relaxed the atoms to 0.005 eV/Å without strain, and to 0.01 at each strain of the series. DD-r²SCAN and r²SCAN each moved the atoms again, without strain. Each method has its own lattice and elastic constants, and its cutoff's middle is 390 eV in HSE06, 450 eV in DD-r²SCAN and 450 eV in r²SCAN. DD-r²SCAN is a dielectric-dependent global hybrid on r²SCAN, whose 8.5% of exact exchange is the inverse of r²SCAN's optical permittivity. G₀W₀ gives only the slope of the host's gap, on r²SCAN's orbitals and lattice and among 6×6×6 k-points, and warned that its gap or screening isn't converged. Each relaxed cell was searched for lower electronic states, with an open shell's net spin held. A strained one starts from the unstrained structure and magnetic order, so another form may come lower under strain. Dipoles come from the stress less the perfect supercell's, averaged over the defect's own symmetry. Charged formation energies have Kumagai and Oba's correction, with r²SCAN's static permittivity and its slope in the strain. Their dipoles take the band edge's own slope, in place of the program's estimated offset.", "known_error": "Against measurements, and as a share of their mean size, HSE06 missed the volumes of 12 dopants in Si, Ge, GaAs and diamond by 20% on average, the pressure shifts of 16 levels in Si, Ge, GaAs and InP by 19%, and the traceless dipoles of 6 defects in Si and diamond by 26%, with every clear sign right. Most of those levels' shifts are largely the band's own. No other host was checked, and so no oxide or nitride.", "definitions": "Strain and stress are positive in tension. The conventional cell's a lies along x and its b in the plane of x and y, and tensors are listed as xx, yy, zz, yz, xz and xy. The elastic dipole is minus the formation energy's slope in the strain, with the atoms' chemical potentials fixed. The relaxation volume is that energy's slope in the pressure, where 1 Å³ is 6.24 meV/GPa. It's the crystal's change of volume at a fixed number of sites. An atom's listed neighbours are only its nearest, and may leave out bonds that are over about a tenth longer. A charged defect's values depend on where its electrons go, and have the Fermi level tied to the valence band's top unless they name the conduction band. Where a strain splits either edge, dipoles and slopes take its mean, while the series takes the highest valence state and the lowest conduction one. Under biaxial strain the crystal is a film on the named plane with a free face, and under uniaxial stress a bar along the named direction with free sides, both by linear elasticity. Slopes are for the printed orientation under each equivalent plane or direction. The series takes at each sign the one that lowers the energy most, as if the defect could turn. Each charge is oriented and turned by itself, so the difference of two charges' printed slopes needn't be a level's.", "notes": [], "host_crystal": {"space_group": "Fd-3m", "a_b_c_Å": {"HSE06": [5.439, 5.439, 5.439], "DD-r²SCAN": [5.438, 5.438, 5.438], "r²SCAN": [5.444, 5.444, 5.444]}, "volume_per_atom_Å3": {"HSE06": 20.11, "DD-r²SCAN": 20.1, "r²SCAN": 20.17}, "bulk_modulus_GPa": {"HSE06": 98, "DD-r²SCAN": 99, "r²SCAN": 97}, "elastic_constants_in_HSE06_GPa": {"C11": 169, "C12": 63, "C44": 81}, "band_gap_eV": {"HSE06": 1.14, "DD-r²SCAN": 1.13, "r²SCAN": 0.77}, "gap_under_pressure_meV_per_GPa": {"HSE06": -17.8, "DD-r²SCAN": -17.0, "r²SCAN": -17.7, "G₀W₀": -15.4}, "dipole_to_add_per_unit_charge_for_the_conduction_band_in_HSE06_eV": [-1.7, -1.7, -1.7, 0.0, 0.0, 0.0]}, "states": [{"charge": 1, "net_spin_μB": 0, "structure_in_HSE06": {"point_group_within_0.04_Å": "3m", "in_words": "One Se has 3 Si at 2.46 Å and 1 Ga at 2.66 Å, and lies on a site of Si, which in the perfect crystal has 4 neighbours at a mean 2.35 Å. One Ga has 3 Si at 2.37 Å and 1 Se at 2.66 Å, and lies 0.24 Å from a site of Si, which in the perfect crystal has 4 neighbours at a mean 2.35 Å.", "nearest_atoms_Å": ["Ga -0.77 0.77 0.77", "Se 0.77 -0.77 -0.77", "Si 0.79 2.03 2.03", "Si -2.03 2.03 -0.79", "Si -2.03 -0.79 2.03", "Si -0.69 -2.17 -2.17", "Si 2.17 0.69 -2.17", "Si 2.17 -2.17 0.69"]}, "Bader_charges_and_volumes_in_HSE06": "Se -1.07 e and 29.1 Å³; Ga +0.35 e and 18.6 Å³", "elastic_dipole_eV": {"HSE06": [5.0, 5.0, 5.0, 0.0, 0.0, 0.0], "DD-r²SCAN": [4.8, 4.8, 4.8, 0.0, 0.0, 0.0], "r²SCAN": [4.8, 4.8, 4.8, 0.0, 0.0, 0.0]}, "relaxation_volume_Å3": {"HSE06": 8.2, "DD-r²SCAN": 7.8, "r²SCAN": 8.0}, "relaxation_volume_with_the_Fermi_level_at_the_conduction_band_Å3": {"HSE06": 5.4, "DD-r²SCAN": 5.1, "r²SCAN": 5.2}, "slopes_of_the_formation_energy": {"meV_per_%_of_biaxial_strain": {"(0 0 1), (0 1 0), (1 0 0)": {"HSE06": -63, "DD-r²SCAN": -61, "r²SCAN": -61}}, "meV_per_%_of_strain_under_uniaxial_stress": {"[1 1 0], [1 -1 0], [1 0 -1], [0 1 1], [1 0 1], [0 1 -1]": {"HSE06": -30, "DD-r²SCAN": -29, "r²SCAN": -29}}}}, {"charge": 0, "net_spin_μB": 1, "structure_in_HSE06": {"point_group_within_0.04_Å": "3m", "in_words": "One Se has 3 Si at 2.49 Å and 1 Ga at 2.63 Å, and lies on a site of Si, which in the perfect crystal has 4 neighbours at a mean 2.35 Å. One Ga has 3 Si at 2.37 Å and 1 Se at 2.63 Å, and lies 0.17 Å from a site of Si, which in the perfect crystal has 4 neighbours at a mean 2.35 Å. The largest moments, in μB, are 0.10 on Si, 0.10 on Si and 0.10 on Si.", "nearest_atoms_Å": ["Se 0.76 0.76 -0.76", "Ga -0.76 -0.76 0.76", "Si 0.76 -2.05 2.05", "Si -2.05 0.76 2.05", "Si -2.05 -2.05 -0.76", "Si 2.15 2.15 0.76", "Si 2.15 -0.76 -2.15", "Si -0.76 2.15 -2.15"]}, "Bader_charges_and_volumes_in_HSE06": "Se -0.96 e and 28.6 Å³; Ga +0.36 e and 18.4 Å³", "elastic_dipole_eV": {"HSE06": [4.5, 4.5, 4.5, 1.2, 1.2, -1.2], "DD-r²SCAN": [4.3, 4.3, 4.3, 1.3, 1.3, -1.3], "r²SCAN": [4.2, 4.2, 4.2, 1.2, 1.2, -1.2]}, "relaxation_volume_Å3": {"HSE06": 7.3, "DD-r²SCAN": 7.0, "r²SCAN": 7.0}, "slopes_of_the_formation_energy": {"meV_per_%_of_biaxial_strain": {"(0 0 1), (0 1 0), (1 0 0)": {"HSE06": -56, "DD-r²SCAN": -55, "r²SCAN": -54}}, "meV_per_%_of_strain_under_uniaxial_stress": {"[1 1 0], [1 0 -1], [0 1 -1]": {"HSE06": -13, "DD-r²SCAN": -12, "r²SCAN": -12}, "[1 -1 0], [0 1 1], [1 0 1]": {"HSE06": -39, "DD-r²SCAN": -40, "r²SCAN": -38}}}}], "levels": [{"transition": "(+1/0)", "above_the_valence_band_eV": {"HSE06": 0.95, "DD-r²SCAN": 0.86, "r²SCAN": 0.61}, "growth_of_its_distance_from_the_valence_band_meV_per_GPa": {"HSE06": -6, "DD-r²SCAN": -5, "r²SCAN": -6}, "growth_of_its_distance_from_the_conduction_band_meV_per_GPa": {"HSE06": -12, "DD-r²SCAN": -12, "r²SCAN": -11}}], "agreement_of_the_methods": "Each of the defect's volumes and slopes has 3 methods. Of the 10 that aren't close to zero, they agree on every sign, and their range is a median 4% of the largest size. They agree on the order of the charges' volumes.", "series_in_HSE06": {"hydrostatic_pressure": {"volume_change_%": [-1.5, 0.0, 1.5], "pressure_GPa": [1.52, 0.0, -1.42], "band_gap_eV": [1.109, 1.136, 1.162], "charge_+1": {"change_in_formation_energy_meV": [76, 0, -76], "the_same_at_the_conduction_band_meV": [49, 0, -50], "mean_distance_from_Se_to_its_3_nearest_Si_Å": [2.442, 2.456, 2.469], "mean_distance_from_Ga_to_its_3_nearest_Si_Å": [2.361, 2.372, 2.383]}, "charge_0": {"change_in_formation_energy_meV": [66, 0, -68], "mean_distance_from_Se_to_its_3_nearest_Si_Å": [2.472, 2.486, 2.502], "mean_distance_from_Ga_to_its_3_nearest_Si_Å": [2.362, 2.373, 2.385]}, "(+1/0)_above_the_valence_band_eV": [0.937, 0.947, 0.955]}, "biaxial_strain_on_(0 0 1)_unless_another_is_named": {"strain_%": [-2.0, -1.0, 0.0, 1.0, 2.0], "stress_GPa": [-3.92, -1.9, 0.0, 1.8, 3.49], "volume_change_per_unit_strain": 1.26, "band_gap_eV": [0.89, 1.015, 1.136, 0.965, 0.799], "rise_of_the_valence_top_beyond_its_mean_slope_meV": [97, 46, 0, 86, 169], "what_spin–orbit_coupling_would_add_to_that_rise_meV": [0, 0, 0, -14, -16], "charge_+1": {"change_in_formation_energy_meV": [211, 106, 0, 19, 30], "the_same_at_the_conduction_band_meV": [-35, -15, 0, -152, -307], "mean_distance_from_Se_to_its_3_nearest_Si_Å": [2.433, 2.444, 2.456, 2.467, 2.478], "mean_distance_from_Ga_to_its_3_nearest_Si_Å": [2.354, 2.363, 2.372, 2.381, 2.391]}, "charge_0": {"change_in_formation_energy_meV": [70, 45, 0, -68, -160], "mean_distance_from_Se_to_its_3_nearest_Si_Å": [2.459, 2.473, 2.486, 2.497, 2.505], "mean_distance_from_Ga_to_its_3_nearest_Si_Å": [2.355, 2.364, 2.373, 2.383, 2.393]}, "(+1/0)_above_the_valence_band_eV": [0.806, 0.885, 0.947, 0.859, 0.757]}, "uniaxial_stress_along_[1 1 0]_unless_another_is_named": {"strain_%": [-1.0, 0.0, 1.0], "stress_GPa": [-1.76, 0.0, 1.7], "volume_change_per_unit_strain": 0.59, "band_gap_eV": [1.027, 1.136, 1.048], "rise_of_the_valence_top_beyond_its_mean_slope_meV": [74, 0, 40], "what_spin–orbit_coupling_would_add_to_that_rise_meV": [-13, 0, -5], "charge_+1": {"change_in_formation_energy_meV": [102, 0, 9], "the_same_at_the_conduction_band_meV": [-7, 0, -79], "mean_distance_from_Se_to_its_3_nearest_Si_Å": [2.448, 2.456, 2.463], "mean_distance_from_Ga_to_its_3_nearest_Si_Å": [2.366, 2.372, 2.379]}, "charge_0": {"direction": ["[1 1 0]", null, "[1 -1 0]"], "change_in_formation_energy_meV": [9, 0, -51], "mean_distance_from_Se_to_its_3_nearest_Si_Å": [2.483, 2.486, 2.493], "mean_distance_from_Ga_to_its_3_nearest_Si_Å": [2.371, 2.373, 2.38]}, "(+1/0)_above_the_valence_band_eV": [0.853, 0.947, 0.887]}}, "run_times": ["HSE06 relaxation and search for lower states of the perfect supercell, in the DFT code (256 atoms): 30 s on one H200.", "HSE06 relaxation and search for lower states, in the DFT code, 2 runs (256 atoms): 43 to 51 s each on one H100.", "HSE06 relaxations and searches for lower states under strain of the perfect supercell, in the DFT code, 2 runs (256 atoms): 59 to 105 s each on one H100.", "HSE06 relaxations and searches for lower states under strain of the perfect supercell, in the DFT code, 2 runs (256 atoms): 61 to 65 s each on one H200.", "HSE06 relaxations and searches for lower states under strain, in the DFT code, 2 runs (256 atoms): 291 to 297 s each on one H100.", "DD-r²SCAN relaxation and search for lower states of the perfect supercell, in the DFT code (256 atoms): 47 s on one H200.", "DD-r²SCAN relaxation and search for lower states, in the DFT code, 2 runs (256 atoms): 59 to 79 s each on one H100.", "r²SCAN relaxation and search for lower states of the perfect supercell, in the DFT code (256 atoms): 158 s on 16 vCPUs (AMD EPYC).", "r²SCAN relaxation and search for lower states, in the DFT code, 2 runs (256 atoms): 278 to 701 s each on 16 vCPUs (AMD EPYC 9755, Intel Xeon 6975P-C)."]}